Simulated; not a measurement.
{"material": "Fd-3m LaRu₂(111) on Cmcm BaPdS₂(110)", "family": "metals on semiconductors and insulators", "design": {"substrate": "BaPdS2", "film": "LaRu2", "fit": 1}, "method": "One abrupt interface between two stoichiometric slabs in vacuum, at 0 K, with the film strained to the substrate. Indices are on the axes of each space group's standard setting. Each crystal was relaxed beforehand in r²SCAN+rVV10 in VASP. The learned potential PET-MAD ranked its faces and endings, and with D3 chose the arrangement, and but for magnetic metals and some other magnets set the film's thinning and inner displacements and each slab's far face, which DFT holds as they are. r²SCAN+rVV10 in our DFT code (PAW, 480 eV, dipole correction) relaxed up to 6 Å on each side of the interface, and the same atoms of each slab alone, for up to three pairs of endings. The values are those of the pair with the highest work of separation less the cost of its two cuts, which is the potential's less what the bare slabs gain in DFT. Band edges are those of the unstrained bulk crystals in HSE06, plus any spin–orbit shift from r²SCAN in VASP, lined up by the atoms' potentials in each slab's middle, and followed to the interface along any field there.", "check_against_measurements": {"summary": "The barriers were compared with published measurements on 249 pairs, whatever face was measured and with a pair's two barriers related by its measured gap, and were 0.45 eV off for electrons and 0.53 for holes (root mean square), with the largest misses on wide gaps. Their differences between two substrates under one metal beat predicting none, though for electrons only narrowly without the gaps of over 5 eV, but those between two metals on one substrate didn't: they were 0.44 eV off against 0.38, though 70% of those measured at 0.2 eV or more had the right sign. The works were compared with those of 62 pairs, mostly from liquid drops on ceramics or glass and then raised by 28% (the median by which the solid metals' calculated surface energies exceed their liquids' measured surface tensions), and were 0.76 J/m² too high on average, most of all on nitrides, SiC and diamond, and their differences were worse than predicting none (1.04 against 0.54 J/m²). The dipole is unchecked. Where two metals' barriers were calculated to differ by 0.65 eV or more, the measured difference was typically a third of that, so a ranking of metals is the calculation's, and may not hold in real contacts. The 25 electron barriers that were calculated at 0.6 eV or less, with 1.5 eV or more for holes, were 0.5 eV too low on average. About a fifth of the library was added after this comparison: most of its magnets, ordered alloys and semimetals, every crystal of over 24 atoms, and those with Pr, Nd or a noble gas. Eleven electron barriers with those metals, seven of them Cr's, were then 0.77 eV off, or 0.43 without Cr on BN, which was 2.2 eV too low. Three more were stopped unfinished.", "properties": {"electron barrier": {"bar": "missed, with an error in a change of substrate of 0.63 eV, against a bar of 0.40 and 1.31 for predicting no change", "least_change_taken_as_resolved": "0.65 eV"}, "hole barrier": {"bar": "missed, with an error in a change of substrate of 0.80 eV, against a bar of 0.40 and 1.71 for predicting no change", "least_change_taken_as_resolved": "0.8 eV"}}, "failed": {"a barrier's change between two metals on one substrate": "an error of 0.44 eV, against a bar of 0.40 and 0.38 for predicting no change", "work of separation": "an error in a change of 1.04 J/m², against a bar of 0.45 and 0.54 for predicting no change"}}, "known_limit": "Against measurements of liquid metals on crystals with a gap, this method's works of separation did worse than predicting no change. They are those of ideal, clean faces, and can be many times the measured ones, above all on diamond, SiC and nitrides.", "warnings": ["Nothing tests how far the two crystals would react in time, or whether this interface could be grown. Other faces, endings or oxygen contents can give very different values."], "caution": "Some of these results are doubtful; see the notes after them.", "substrate": {"formula": "BaPdS2", "space_group": "Cmcm", "lattice_lengths_A": [6.777, 10.667, 5.605], "face": "(110)", "cells_in_the_ending": 1, "outer_planes_before_relaxing": "BaS, S at 1.2 Å, Pd₂ at 2.0 Å, S at 2.8 Å", "on_the_relaxed_bare_face": "each element's outermost atom lies at a depth of 0.0 Å for S, 0.2 Å for Ba and 1.9 Å for Pd", "hse06_gap_eV": 1.2, "r2scan_rvv10_gap_without_spin_orbit_coupling_eV": 0.33, "spin_orbit_coupling_included": true, "bare_ionisation_energy_eV": 4.14, "bare_electron_affinity_eV": 2.94}, "film": {"formula": "LaRu2", "space_group": "Fd-3m", "lattice_lengths_A": [7.657, 7.657, 7.657], "face": "(111)", "cells_in_the_ending": 1, "outer_planes_before_relaxing": "La, Ru₃ at 1.7 Å", "on_the_relaxed_bare_face": "each element's outermost atom lies at a depth of 0.0 Å for La and 1.5 Å for Ru", "note": "The lattice lengths are the unstrained crystal's, and the bare levels the strained film's.", "bare_work_function_eV": 2.05}, "fit": "4 cells of LaRu₂(111) on 3 of BaPdS₂(110), with [10-1] along [001], in 106.2 Å² and 168 atoms; the film is strained by +3.5% and +1.1% in the plane and −3.3% along its normal", "values": {"electron_barrier_eV": 0.3, "hole_barrier_eV": 0.9, "work_of_separation_J_per_m2": 1.57, "shortest_distance_across_A": 2.28, "interface_dipole_eV": -1.18}, "standard_errors": {"work_of_separation_J_per_m2": 0.01, "electron_barrier_eV": 0.25, "hole_barrier_eV": 0.25, "interface_dipole_eV": 0.65}, "definitions": {"electron_barrier_eV": "The substrate's conduction edge less the Fermi level.", "hole_barrier_eV": "The Fermi level less the substrate's valence edge.", "work_of_separation_J_per_m2": "The energy to part the interface into two relaxed slabs, with the film still strained.", "shortest_distance_across_A": "The shortest distance between an atom of the substrate and one of the film.", "interface_dipole_eV": "How far joining raises the film's levels against the substrate's, from where a common vacuum level puts them.", "standard_errors": "Rough allowances for tied endings, a field in a slab, charge in r²SCAN's bands or a semimetal's gap on the k-mesh. They aren't statistical, and leave out the method's own error."}, "search": ["the learned potential PET-MAD, with D3's dispersion, relaxed 32 placings of 2 pairs of endings, and has a work of separation of 1.60 J/m² for this one", "BaPdS₂ ends, before relaxing and in one cell of its face, in BaS, S at 1.2 Å, Pd₂ at 2.0 Å, S at 2.8 Å", "LaRu₂ ends, before relaxing and in one cell of its face, in La, Ru₃ at 1.7 Å"], "other_endings": ["in the same DFT with LaRu₂ ending in Ru, La at 0.6 Å, Ru₃ at 2.2 Å, which ranks 0.01 J/m² behind: electron barrier −0.20 eV, hole barrier 1.40 eV, dipole +0.12 eV and work of separation 1.55 J/m², with a bare work function of 2.86 eV for LaRu₂ and Ru–S nearest across (its joined cell's furthest atom, of S, moved 3.06 Å; less sure, for charge in r²SCAN's own bands, a negative barrier, a rearranged joined cell and the start of a reaction or of mixing)", "another pair of endings ties with the first, in this ranking or in the potential's alone, so its values could have come first"], "bonding": "shortest distance across 2.28 Å (Ru–S, the film's atom first); contacts within 1.17 times their covalent radii and 0.7 Å of both atoms' shortest: Ru–S 3.8 per nm² at 2.28–2.43 Å, La–S 7.5 per nm² at 2.82–3.13 Å, La–Pd 4.7 per nm² at 2.97–3.48 Å, Ru–Ba 4.7 per nm² at 3.40–3.96 Å, La–Ba 0.9 per nm² at 3.41 Å", "structure": {"cell_A": [[5.605, 0.0, 0.0], [0.0, 18.956, 0.0], [0.0, 0.0, 48.0]], "symbols": "Ba S S Pd Pd S S Ba Ba S S Pd Pd S S Ba Ba S S Pd Pd S S Ba Ba S S Pd Pd S S Ba Ba S S Pd Pd S S Ba Ba S S Pd Pd S S Ba Ba S S Pd Pd S S Ba Ba S S Pd Pd S S Ba Ba S S Pd Pd S S Ba Ba S S Pd Pd S S Ba Ba S S Pd Pd S S Ba Ba S S Pd Pd S S Ba Ru La Ru Ru Ru La Ru La Ru Ru Ru La Ru La Ru Ru Ru La Ru La Ru Ru Ru La Ru La Ru Ru Ru La Ru La Ru Ru Ru La Ru La Ru Ru Ru La Ru La Ru Ru Ru La Ru La Ru Ru Ru La Ru La Ru Ru Ru La Ru La Ru Ru Ru La Ru La Ru Ru Ru La", "substrate_atoms": 96, "positions_from_the_learned_potential_A": [[4.21, 1.13, 7.0], [4.2, 4.35, 6.79], [1.4, 6.27, 7.82], [2.8, 4.51, 8.67], [0.01, 4.5, 8.67], [4.21, 2.8, 9.54], [1.4, 4.59, 10.62], [1.4, 1.38, 10.72], [4.2, 4.12, 12.43], [4.2, 0.94, 12.52], [1.4, 2.68, 13.62], [2.8, 0.95, 14.43], [0.0, 0.95, 14.43], [4.2, 5.54, 15.24], [1.4, 0.96, 16.34], [1.4, 4.1, 16.43], [4.2, 0.49, 18.15], [4.2, 3.63, 18.24], [1.4, 5.36, 19.34], [2.8, 3.63, 20.15], [0.0, 3.63, 20.15], [4.2, 1.9, 20.96], [1.4, 3.64, 22.06], [1.4, 0.46, 22.15], [4.2, 3.14, 23.85], [4.12, 6.34, 23.96], [1.45, 1.89, 25.3], [2.87, 0.14, 25.94], [0.1, 0.1, 25.94], [4.09, 4.72, 26.8], [0.54, 1.28, 29.48], [1.24, 3.74, 27.76], [4.21, 7.45, 7.0], [4.2, 10.67, 6.79], [1.4, 12.59, 7.82], [2.8, 10.83, 8.67], [0.01, 10.82, 8.67], [4.21, 9.11, 9.54], [1.4, 10.91, 10.62], [1.4, 7.7, 10.72], [4.2, 10.44, 12.43], [4.2, 7.26, 12.52], [1.4, 9.0, 13.62], [2.8, 7.27, 14.43], [0.0, 7.27, 14.43], [4.2, 11.86, 15.24], [1.4, 7.27, 16.34], [1.4, 10.42, 16.43], [4.2, 6.81, 18.15], [4.2, 9.95, 18.24], [1.4, 11.68, 19.34], [2.8, 9.95, 20.15], [0.0, 9.95, 20.15], [4.2, 8.22, 20.96], [1.4, 9.96, 22.06], [1.4, 6.78, 22.15], [4.16, 9.54, 23.77], [4.29, 12.62, 23.84], [1.29, 8.21, 25.06], [2.71, 6.51, 25.94], [5.5, 6.49, 25.93], [3.93, 10.79, 26.69], [1.33, 6.87, 27.94], [1.03, 9.9, 27.71], [4.21, 13.77, 7.0], [4.2, 16.99, 6.79], [1.4, 18.91, 7.82], [2.8, 17.15, 8.67], [0.01, 17.14, 8.67], [4.21, 15.43, 9.54], [1.4, 17.22, 10.62], [1.4, 14.02, 10.72], [4.2, 16.76, 12.43], [4.2, 13.58, 12.52], [1.4, 15.32, 13.62], [2.8, 13.59, 14.43], [0.0, 13.59, 14.43], [4.2, 18.18, 15.24], [1.4, 13.59, 16.34], [1.4, 16.73, 16.43], [4.2, 13.12, 18.15], [4.2, 16.27, 18.24], [1.4, 18.0, 19.34], [2.8, 16.27, 20.15], [0.0, 16.27, 20.15], [4.2, 14.54, 20.96], [1.4, 16.28, 22.06], [1.4, 13.1, 22.15], [4.23, 15.86, 23.75], [4.27, 18.94, 23.84], [1.33, 14.33, 25.05], [2.65, 12.52, 25.69], [5.44, 12.71, 26.01], [4.32, 17.4, 26.91], [0.4, 13.52, 28.33], [1.53, 16.32, 27.2], [4.57, 10.11, 41.21], [1.74, 8.53, 41.2], [3.04, 10.94, 39.54], [0.46, 10.96, 39.54], [4.54, 8.38, 39.54], [1.75, 8.51, 37.81], [4.55, 6.93, 37.24], [4.55, 10.07, 36.8], [3.19, 7.65, 35.13], [0.29, 7.66, 35.14], [1.74, 10.1, 35.12], [4.46, 10.05, 33.62], [1.64, 8.53, 33.15], [4.36, 6.87, 32.4], [0.19, 9.04, 30.93], [2.8, 9.14, 31.02], [4.34, 11.04, 30.93], [3.26, 12.72, 28.65], [1.76, 14.85, 41.21], [4.54, 13.27, 41.2], [0.24, 15.68, 39.54], [3.26, 15.7, 39.54], [1.74, 13.11, 39.54], [4.55, 13.25, 37.81], [1.75, 11.67, 37.24], [1.75, 14.81, 36.8], [0.38, 12.39, 35.13], [3.1, 12.4, 35.14], [4.54, 14.84, 35.12], [1.7, 14.69, 33.64], [4.54, 13.03, 33.04], [1.6, 11.65, 32.16], [3.25, 13.86, 31.05], [0.41, 13.87, 30.71], [1.7, 16.05, 30.95], [4.57, 16.04, 29.49], [4.57, 0.64, 41.21], [1.74, 18.01, 41.2], [3.04, 1.46, 39.54], [0.46, 1.48, 39.54], [4.54, 17.85, 39.54], [1.75, 17.99, 37.81], [4.55, 16.41, 37.24], [4.55, 0.59, 36.8], [3.19, 17.13, 35.13], [0.29, 17.14, 35.14], [1.74, 0.62, 35.12], [4.56, 0.58, 33.47], [1.64, 17.9, 33.07], [4.47, 16.21, 32.67], [0.62, 18.29, 30.85], [3.47, 18.34, 30.92], [4.72, 2.77, 30.76], [3.39, 0.6, 28.75], [1.76, 5.37, 41.21], [4.54, 3.79, 41.2], [0.24, 6.2, 39.54], [3.26, 6.22, 39.54], [1.74, 3.64, 39.54], [4.55, 3.77, 37.81], [1.75, 2.19, 37.24], [1.75, 5.33, 36.8], [0.38, 2.91, 35.13], [3.1, 2.92, 35.14], [4.54, 5.36, 35.12], [1.68, 5.27, 33.6], [4.53, 3.65, 33.12], [1.85, 2.03, 32.1], [3.02, 4.52, 30.85], [0.56, 4.73, 30.95], [1.36, 6.93, 30.3], [4.11, 6.67, 28.92]], "relaxed_positions_A": [[4.21, 1.13, 7.0], [4.2, 4.35, 6.79], [1.4, 6.27, 7.82], [2.8, 4.51, 8.67], [0.01, 4.5, 8.67], [4.21, 2.8, 9.54], [1.4, 4.59, 10.62], [1.4, 1.38, 10.72], [4.2, 4.12, 12.43], [4.2, 0.94, 12.52], [1.4, 2.68, 13.62], [2.8, 0.95, 14.43], [0.0, 0.95, 14.43], [4.2, 5.54, 15.24], [1.4, 0.96, 16.34], [1.4, 4.1, 16.43], [4.2, 0.49, 18.15], [4.2, 3.63, 18.24], [1.4, 5.36, 19.34], [2.8, 3.63, 20.15], [0.0, 3.63, 20.15], [4.2, 1.9, 20.96], [1.4, 3.64, 22.06], [1.4, 0.46, 22.15], [4.19, 3.14, 23.86], [4.15, 6.31, 23.95], [1.41, 1.88, 25.24], [2.82, 0.14, 25.9], [0.04, 0.1, 25.86], [4.11, 4.69, 26.77], [0.55, 1.32, 29.56], [1.28, 3.71, 27.72], [4.21, 7.45, 7.0], [4.2, 10.67, 6.79], [1.4, 12.59, 7.82], [2.8, 10.83, 8.67], [0.01, 10.82, 8.67], [4.21, 9.11, 9.54], [1.4, 10.91, 10.62], [1.4, 7.7, 10.72], [4.2, 10.44, 12.43], [4.2, 7.26, 12.52], [1.4, 9.0, 13.62], [2.8, 7.27, 14.43], [0.0, 7.27, 14.43], [4.2, 11.86, 15.24], [1.4, 7.27, 16.34], [1.4, 10.42, 16.43], [4.2, 6.81, 18.15], [4.2, 9.95, 18.24], [1.4, 11.68, 19.34], [2.8, 9.95, 20.15], [0.0, 9.95, 20.15], [4.2, 8.22, 20.96], [1.4, 9.96, 22.06], [1.4, 6.78, 22.15], [4.15, 9.53, 23.77], [4.27, 12.62, 23.82], [1.3, 8.21, 25.03], [2.75, 6.51, 25.91], [5.5, 6.49, 25.91], [3.86, 10.81, 26.6], [1.35, 6.84, 27.87], [0.96, 9.88, 27.62], [4.21, 13.77, 7.0], [4.2, 16.99, 6.79], [1.4, 18.91, 7.82], [2.8, 17.15, 8.67], [0.01, 17.14, 8.67], [4.21, 15.43, 9.54], [1.4, 17.22, 10.62], [1.4, 14.02, 10.72], [4.2, 16.76, 12.43], [4.2, 13.58, 12.52], [1.4, 15.32, 13.62], [2.8, 13.59, 14.43], [0.0, 13.59, 14.43], [4.2, 18.18, 15.24], [1.4, 13.59, 16.34], [1.4, 16.73, 16.43], [4.2, 13.12, 18.15], [4.2, 16.27, 18.24], [1.4, 18.0, 19.34], [2.8, 16.27, 20.15], [0.0, 16.27, 20.15], [4.2, 14.54, 20.96], [1.4, 16.28, 22.06], [1.4, 13.1, 22.15], [4.2, 15.82, 23.78], [4.26, 18.94, 23.84], [1.22, 14.38, 25.05], [2.59, 12.57, 25.64], [5.33, 12.73, 25.96], [4.26, 17.39, 26.9], [0.37, 13.44, 28.37], [1.49, 16.28, 27.23], [4.73, 10.2, 41.18], [1.9, 8.62, 41.17], [3.2, 11.02, 39.52], [0.62, 11.04, 39.52], [4.7, 8.46, 39.52], [1.91, 8.6, 37.78], [4.71, 7.02, 37.22], [4.71, 10.16, 36.77], [3.35, 7.74, 35.11], [0.45, 7.74, 35.11], [1.9, 10.18, 35.09], [4.68, 10.1, 33.59], [1.92, 8.55, 33.11], [4.57, 6.93, 32.4], [0.35, 9.13, 30.89], [2.9, 9.13, 30.99], [4.51, 11.14, 30.96], [3.25, 12.56, 28.73], [1.92, 14.94, 41.18], [4.7, 13.36, 41.17], [0.4, 15.76, 39.52], [3.42, 15.78, 39.52], [1.9, 13.2, 39.52], [4.71, 13.34, 37.78], [1.91, 11.75, 37.22], [1.91, 14.9, 36.77], [0.54, 12.48, 35.11], [3.26, 12.48, 35.11], [4.7, 14.92, 35.09], [1.92, 14.77, 33.63], [4.84, 13.13, 32.94], [1.85, 11.64, 32.28], [3.2, 14.0, 31.08], [0.43, 13.79, 30.78], [1.63, 16.09, 30.89], [4.54, 15.99, 29.47], [4.73, 0.72, 41.18], [1.9, 18.1, 41.17], [3.2, 1.55, 39.52], [0.62, 1.57, 39.52], [4.7, 17.94, 39.52], [1.91, 18.07, 37.78], [4.71, 16.49, 37.22], [4.71, 0.68, 36.77], [3.35, 17.22, 35.11], [0.45, 17.22, 35.11], [1.9, 0.71, 35.09], [4.7, 0.6, 33.52], [1.78, 17.97, 33.11], [4.61, 16.25, 32.61], [0.66, 18.36, 30.9], [3.47, 18.37, 30.98], [4.78, 2.83, 30.82], [3.42, 0.62, 28.77], [1.92, 5.46, 41.18], [4.7, 3.88, 41.17], [0.4, 6.28, 39.52], [3.42, 6.3, 39.52], [1.9, 3.72, 39.52], [4.71, 3.86, 37.78], [1.91, 2.28, 37.22], [1.91, 5.42, 36.77], [0.54, 3.0, 35.11], [3.26, 3.01, 35.11], [4.7, 5.45, 35.09], [1.84, 5.38, 33.59], [4.65, 3.69, 33.14], [1.92, 2.12, 32.18], [3.07, 4.66, 30.9], [0.58, 4.8, 30.95], [1.4, 6.96, 30.14], [4.15, 6.58, 28.94]], "largest_force_eV_per_A": 0.074}, "notes_on_the_results": {"warnings": ["The joined cell has rearranged, moving an atom of S in BaPdS₂ by 2.4 Å and an atom of La in LaRu₂ by 2.3 Å, and another search could end elsewhere.", "The crystals have begun to react or mix, and the values include that. These atoms have lost at least half of their shortest bonds to their own crystal, and are bonded to the other: 2 S of BaPdS₂ (from Pd to Ru)."]}, "run_times": ["structure search with the learned potential PET-MAD and D3 (168 atoms): 550 s on 16 vCPUs (AMD EPYC).", "r²SCAN+rVV10 potentials and edges of a bulk crystal in our DFT code (8 atoms): 9 s on 16 vCPUs (Intel Xeon).", "HSE06 band edges of a bulk crystal in our DFT code (8 atoms): 12 s on 16 vCPUs (AMD EPYC).", "r²SCAN+rVV10 relaxation of a slab in our DFT code, 4 runs (96 to 168 atoms): 225 to 3,702 s each on 16 vCPUs (AMD EPYC).", "r²SCAN+rVV10 single point of a slab in our DFT code, 2 runs (168 atoms): 235 to 474 s each on 60 vCPUs (AMD EPYC, Intel Xeon).", "r²SCAN+rVV10 single point of a slab in our DFT code (96 atoms): 143 s on 16 vCPUs (AMD EPYC).", "r²SCAN+rVV10 relaxation of a slab in our DFT code, 3 runs (72 atoms): 1,170 to 3,788 s each on 16 vCPUs (AMD EPYC, Intel Xeon).", "r²SCAN+rVV10 single point of a slab in our DFT code, 2 runs (72 atoms): 311 s each on 16 vCPUs (AMD EPYC)."]}